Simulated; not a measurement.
{"material": "F-43m YNiSb(110) on R-3m KNdTe₂(10-14)", "family": "junctions of semiconductors and insulators", "design": {"substrate": "KNdTe2", "film": "YNiSb", "fit": 1}, "method": "One abrupt interface between two stoichiometric slabs in vacuum, at 0 K, with the film strained to the substrate. Indices are on the axes of each space group's standard setting. Each crystal was relaxed beforehand in r²SCAN+rVV10 in VASP. The learned potential PET-MAD ranked its faces and endings, and with D3 chose the arrangement, and but for magnetic metals and some other magnets set the film's thinning and inner displacements and each slab's far face, which DFT holds as they are. r²SCAN+rVV10 in our DFT code (PAW, 480 eV, dipole correction) relaxed up to 6 Å on each side of the interface, and the same atoms of each slab alone, for up to three pairs of endings. The values are those of the pair with the highest work of separation less the cost of its two cuts, which is the potential's less what the bare slabs gain in DFT. Band edges are those of the unstrained bulk crystals in HSE06, plus any spin–orbit shift from r²SCAN in VASP, lined up by the atoms' potentials in each slab's middle, and followed to the interface along any field there.", "check_against_measurements": {"summary": "The valence offsets were compared with published measurements on 103 pairs, whatever face was measured, and the conduction offsets on 40, many of them derived from measured gaps. They were 0.91 and 0.93 eV off (root mean square). Half of the valence offsets were within 0.38 eV, but 19 missed by over 1 eV, and the worst by 3.9 eV. Sorted afterwards, those with a face that is said to be made neutral by a partly filled plane, or with a warning of a field, did no better than predicting no change, and those with a gap of over 6 eV were about 1.2 eV off. The work and the dipole are unchecked. About a fifth of the library was added after this comparison: most of its magnets, ordered alloys and semimetals, every crystal of over 24 atoms, and those with Pr, Nd or a noble gas.", "properties": {"valence offset": {"bar": "missed, with a mean error in a change of 0.92 eV, against a bar of 0.35 and 1.76 for predicting no change", "least_change_taken_as_resolved": "0.95 eV"}, "conduction offset": {"bar": "missed, with a mean error in a change of 0.70 eV, against a bar of 0.35 and 1.42 for predicting no change", "least_change_taken_as_resolved": "0.95 eV"}}}, "known_limit": "Our DFT code often warns that a k-mesh, which is shifted off Γ, lacks the crystal's symmetry. For 107 bulk crystals with that warning, the HSE06 gaps were within 0.1 eV of VASP's. Its effect on the slabs is untested.", "warnings": ["The 4f electrons of Nd are held in the core, as for a trivalent atom, by pslibrary's PAW files with an added f projector that was set by agreement with VASP.", "In real KNdTe₂, 4f levels can lie inside this gap, which may then be narrower, and neither code has them.", "Nothing tests how far the two crystals would react in time, or whether this interface could be grown. Other faces, endings or oxygen contents can give very different values."], "caution": "Some of these results are doubtful; see the notes after them.", "substrate": {"formula": "KNdTe2", "space_group": "R-3m", "lattice_lengths_A": [4.596, 4.596, 24.346], "face": "(10-14)", "cells_in_the_ending": 1, "outer_planes_before_relaxing": "KNdTe₂, KNdTe₂ at 3.5 Å", "on_the_relaxed_bare_face": "each element's outermost atom lies at a depth of 0.0 Å for Te, 0.1 Å for K and 0.5 Å for Nd", "hse06_gap_eV": 1.59, "r2scan_rvv10_gap_without_spin_orbit_coupling_eV": 1.52, "spin_orbit_coupling_included": true, "bare_ionisation_energy_eV": 4.67, "bare_electron_affinity_eV": 3.09}, "film": {"formula": "YNiSb", "space_group": "F-43m", "lattice_lengths_A": [6.312, 6.312, 6.312], "face": "(110)", "cells_in_the_ending": 1, "outer_planes_before_relaxing": "YNiSb, YNiSb at 2.2 Å", "on_the_relaxed_bare_face": "each element's outermost atom lies at a depth of 0.0 Å for Sb, 0.1 Å for Y and 0.3 Å for Ni", "note": "The lattice lengths are the unstrained crystal's, and the bare levels the strained film's.", "hse06_gap_eV": 0.4, "r2scan_rvv10_gap_without_spin_orbit_coupling_eV": 0.4, "spin_orbit_coupling_included": true, "bare_ionisation_energy_eV": 3.89, "bare_electron_affinity_eV": 3.49}, "fit": "3 cells of YNiSb(110) on 2 of KNdTe₂(10-14), with [1-10] along [1-210], in 89.1 Å² and 146 atoms; the film is strained by +3.0% and +2.4% in the plane and −1.6% along its normal", "values": {"valence_offset_eV": 0.74, "conduction_offset_eV": -0.45, "work_of_separation_J_per_m2": 0.9, "shortest_distance_across_A": 2.65, "interface_dipole_eV": -0.05, "alignment": "straddling (type I), with the lower conduction edge in YNiSb and the higher valence edge in YNiSb"}, "standard_errors": {}, "definitions": {"valence_offset_eV": "The film's valence edge less the substrate's.", "conduction_offset_eV": "The film's conduction edge less the substrate's.", "work_of_separation_J_per_m2": "The energy to part the interface into two relaxed slabs, with the film still strained.", "shortest_distance_across_A": "The shortest distance between an atom of the substrate and one of the film.", "interface_dipole_eV": "How far joining raises the film's levels against the substrate's, from where a common vacuum level puts them."}, "search": ["the learned potential PET-MAD, with D3's dispersion, relaxed 32 placings, and has a work of separation of 0.98 J/m² for this one", "KNdTe₂ ends, before relaxing and in one cell of its face, in KNdTe₂, KNdTe₂ at 3.5 Å", "YNiSb ends, before relaxing and in one cell of its face, in YNiSb, YNiSb at 2.2 Å", "the potential has no spin, and was given La in place of Nd"], "other_endings": [], "bonding": "shortest distance across 2.65 Å (Ni–Te, the film's atom first); contacts within 1.17 times their covalent radii and 0.7 Å of both atoms' shortest: Ni–Te 1.1 per nm² at 2.65 Å, Ni–Nd 2.2 per nm² at 2.78–3.01 Å, Sb–Te 1.1 per nm² at 3.05 Å, Y–Te 5.6 per nm² at 3.07–3.47 Å, Sb–Nd 2.2 per nm² at 3.32 Å, Sb–K 2.2 per nm² at 3.70–3.71 Å", "structure": {"cell_A": [[4.596, 0.0, 0.0], [0.0, 19.392, 0.0], [0.0, 0.0, 57.6]], "symbols": "Te K Nd Te Te K Nd Te Te K Nd Te Te K Nd Te Te K Nd Te Te K Nd Te Te K Nd Te Te K Nd Te Te K Nd Te Te K Nd Te Te K Nd Te Te K Nd Te Te K Nd Te Te K Nd Te Y Ni Sb Y Ni Sb Y Ni Sb Y Ni Sb Y Ni Sb Y Ni Sb Y Ni Sb Y Ni Sb Y Ni Sb Y Ni Sb Y Ni Sb Y Ni Sb Y Ni Sb Y Ni Sb Y Ni Sb Y Ni Sb Y Ni Sb Y Ni Sb Y Ni Sb Y Ni Sb Y Ni Sb Y Ni Sb Y Ni Sb Y Ni Sb Y Ni Sb Y Ni Sb Y Ni Sb Y Ni Sb Y Ni Sb Y Ni Sb", "substrate_atoms": 56, "positions_from_the_learned_potential_A": [[2.3, 8.79, 7.2], [0.01, 6.15, 7.37], [0.0, 1.19, 7.61], [2.3, 3.46, 7.52], [4.59, 1.32, 10.74], [2.3, 8.4, 10.75], [2.3, 3.59, 10.76], [4.59, 5.81, 10.89], [2.3, 3.62, 14.02], [4.6, 0.98, 14.16], [4.6, 5.83, 14.16], [2.3, 8.04, 14.3], [4.6, 5.8, 17.35], [2.3, 3.16, 17.49], [2.3, 8.01, 17.49], [0.0, 0.52, 17.63], [2.3, 7.98, 20.68], [4.6, 5.34, 20.82], [4.6, 0.49, 20.82], [2.3, 2.7, 20.96], [4.59, 0.54, 24.19], [2.3, 7.56, 24.08], [2.29, 2.82, 24.23], [4.59, 5.06, 24.55], [2.29, 3.01, 27.5], [4.59, 0.44, 27.88], [4.59, 5.21, 28.0], [2.29, 7.5, 28.01], [2.3, 18.48, 7.2], [0.01, 15.85, 7.37], [0.0, 10.88, 7.61], [2.3, 13.16, 7.52], [4.59, 11.02, 10.74], [2.3, 18.1, 10.75], [2.3, 13.28, 10.76], [4.59, 15.5, 10.89], [2.3, 13.32, 14.02], [4.6, 10.68, 14.16], [4.6, 15.53, 14.16], [2.3, 17.74, 14.3], [4.6, 15.5, 17.35], [2.3, 12.86, 17.49], [2.3, 17.71, 17.49], [0.0, 10.22, 17.63], [2.3, 17.68, 20.68], [4.6, 15.04, 20.82], [4.6, 10.19, 20.82], [2.3, 12.4, 20.96], [4.59, 10.16, 23.89], [2.3, 17.19, 24.46], [2.3, 12.41, 24.15], [4.59, 14.5, 24.8], [2.29, 11.55, 27.26], [4.59, 9.38, 26.9], [4.59, 13.38, 28.27], [4.59, 16.51, 28.48], [4.59, 12.98, 50.33], [2.29, 14.66, 50.16], [4.59, 16.15, 50.4], [2.29, 16.24, 48.15], [4.59, 11.38, 48.16], [2.29, 12.97, 48.17], [4.59, 13.0, 45.95], [2.29, 14.58, 45.95], [4.59, 16.21, 45.95], [2.29, 16.23, 43.76], [4.59, 11.35, 43.76], [2.29, 12.98, 43.76], [4.59, 13.0, 41.56], [2.29, 14.58, 41.56], [4.59, 16.21, 41.56], [2.29, 16.23, 39.37], [4.59, 11.35, 39.37], [2.29, 12.98, 39.37], [4.59, 13.0, 37.17], [2.29, 14.58, 37.17], [4.59, 16.21, 37.17], [2.29, 16.25, 35.0], [0.0, 11.32, 34.97], [2.29, 12.99, 35.0], [4.59, 13.07, 32.86], [2.3, 14.65, 32.83], [4.59, 16.24, 32.81], [2.29, 16.26, 30.55], [4.59, 11.55, 30.67], [2.29, 13.06, 30.69], [4.59, 6.51, 50.33], [2.29, 8.19, 50.16], [4.59, 9.69, 50.4], [2.29, 9.78, 48.15], [4.59, 4.91, 48.16], [2.29, 6.51, 48.17], [4.59, 6.54, 45.95], [2.29, 8.12, 45.95], [4.59, 9.75, 45.95], [2.29, 9.77, 43.76], [4.59, 4.89, 43.76], [2.29, 6.51, 43.76], [4.59, 6.54, 41.56], [2.29, 8.12, 41.56], [4.59, 9.75, 41.56], [2.29, 9.77, 39.37], [4.59, 4.89, 39.37], [2.29, 6.51, 39.37], [4.59, 6.54, 37.17], [2.29, 8.12, 37.17], [4.59, 9.75, 37.17], [2.29, 9.76, 34.91], [4.59, 4.89, 35.0], [2.29, 6.53, 34.99], [4.59, 6.6, 32.84], [2.29, 8.2, 32.52], [4.59, 9.77, 32.6], [2.28, 9.92, 30.26], [4.59, 4.85, 30.74], [2.29, 6.16, 30.8], [4.59, 0.05, 50.33], [2.29, 1.73, 50.16], [4.59, 3.22, 50.4], [2.29, 3.32, 48.15], [4.59, 17.84, 48.16], [2.29, 0.04, 48.17], [4.59, 0.07, 45.95], [2.29, 1.66, 45.95], [4.59, 3.28, 45.95], [2.29, 3.3, 43.76], [4.59, 17.82, 43.76], [2.29, 0.05, 43.76], [4.59, 0.07, 41.56], [2.29, 1.66, 41.56], [4.59, 3.28, 41.56], [2.29, 3.3, 39.37], [4.59, 17.82, 39.37], [2.29, 0.05, 39.37], [4.59, 0.07, 37.17], [2.29, 1.66, 37.17], [4.59, 3.28, 37.17], [2.29, 3.31, 35.0], [0.0, 17.8, 35.02], [2.29, 0.06, 35.03], [4.59, 0.08, 32.86], [2.29, 1.65, 32.87], [4.58, 3.26, 32.81], [2.29, 3.06, 30.55], [4.59, 17.86, 30.72], [2.29, 19.36, 30.71]], "relaxed_positions_A": [[2.3, 8.79, 7.2], [0.01, 6.15, 7.37], [0.0, 1.19, 7.61], [2.3, 3.46, 7.52], [4.59, 1.32, 10.74], [2.3, 8.4, 10.75], [2.3, 3.59, 10.76], [4.59, 5.81, 10.89], [2.3, 3.62, 14.02], [4.6, 0.98, 14.16], [4.6, 5.83, 14.16], [2.3, 8.04, 14.3], [4.6, 5.8, 17.35], [2.3, 3.16, 17.49], [2.3, 8.01, 17.49], [0.0, 0.52, 17.63], [2.3, 7.98, 20.68], [4.6, 5.34, 20.82], [4.6, 0.49, 20.82], [2.3, 2.7, 20.96], [4.59, 0.53, 24.11], [2.3, 7.5, 24.09], [2.3, 2.79, 24.18], [4.59, 4.97, 24.46], [2.29, 2.98, 27.4], [4.59, 0.44, 27.79], [4.59, 5.14, 27.92], [2.29, 7.4, 27.98], [2.3, 18.48, 7.2], [0.01, 15.85, 7.37], [0.0, 10.88, 7.61], [2.3, 13.16, 7.52], [4.59, 11.02, 10.74], [2.3, 18.1, 10.75], [2.3, 13.28, 10.76], [4.59, 15.5, 10.89], [2.3, 13.32, 14.02], [4.6, 10.68, 14.16], [4.6, 15.53, 14.16], [2.3, 17.74, 14.3], [4.6, 15.5, 17.35], [2.3, 12.86, 17.49], [2.3, 17.71, 17.49], [0.0, 10.22, 17.63], [2.3, 17.68, 20.68], [4.6, 15.04, 20.82], [4.6, 10.19, 20.82], [2.3, 12.4, 20.96], [4.59, 10.12, 23.86], [2.3, 17.15, 24.52], [2.3, 12.35, 24.14], [4.59, 14.4, 24.79], [2.29, 11.55, 27.22], [4.59, 9.35, 26.93], [4.59, 13.39, 28.21], [4.59, 16.49, 28.39], [4.59, 12.99, 50.26], [2.29, 14.67, 50.09], [4.59, 16.16, 50.33], [2.29, 16.26, 48.07], [4.59, 11.39, 48.08], [2.29, 12.99, 48.09], [4.59, 13.01, 45.88], [2.29, 14.6, 45.88], [4.59, 16.23, 45.88], [2.29, 16.25, 43.68], [4.59, 11.37, 43.68], [2.29, 12.99, 43.68], [4.59, 13.01, 41.49], [2.29, 14.6, 41.49], [4.59, 16.23, 41.49], [2.29, 16.25, 39.29], [4.59, 11.37, 39.29], [2.29, 12.99, 39.29], [4.59, 13.01, 37.1], [2.29, 14.6, 37.1], [4.59, 16.23, 37.1], [2.29, 16.26, 34.92], [-0.01, 11.35, 34.9], [2.29, 12.99, 34.92], [4.59, 13.05, 32.75], [2.29, 14.64, 32.75], [4.59, 16.24, 32.72], [2.29, 16.22, 30.43], [4.59, 11.53, 30.58], [2.29, 13.05, 30.59], [4.59, 6.53, 50.26], [2.29, 8.21, 50.09], [4.59, 9.7, 50.33], [2.29, 9.79, 48.07], [4.59, 4.93, 48.08], [2.29, 6.52, 48.09], [4.59, 6.55, 45.88], [2.29, 8.13, 45.88], [4.59, 9.76, 45.88], [2.29, 9.78, 43.68], [4.59, 4.9, 43.68], [2.29, 6.53, 43.68], [4.59, 6.55, 41.49], [2.29, 8.13, 41.49], [4.59, 9.76, 41.49], [2.29, 9.78, 39.29], [4.59, 4.9, 39.29], [2.29, 6.53, 39.29], [4.59, 6.55, 37.1], [2.29, 8.13, 37.1], [4.59, 9.76, 37.1], [2.29, 9.77, 34.83], [4.59, 4.91, 34.93], [2.29, 6.53, 34.92], [4.59, 6.6, 32.77], [2.29, 8.16, 32.53], [4.59, 9.77, 32.55], [2.29, 9.89, 30.27], [4.59, 4.82, 30.68], [2.29, 6.13, 30.76], [4.59, 0.06, 50.26], [2.29, 1.74, 50.09], [4.59, 3.24, 50.33], [2.29, 3.33, 48.07], [4.59, 17.85, 48.08], [2.29, 0.06, 48.09], [4.59, 0.09, 45.88], [2.29, 1.67, 45.88], [4.59, 3.3, 45.88], [2.29, 3.32, 43.68], [4.59, 17.83, 43.68], [2.29, 0.06, 43.68], [4.59, 0.09, 41.49], [2.29, 1.67, 41.49], [4.59, 3.3, 41.49], [2.29, 3.32, 39.29], [4.59, 17.83, 39.29], [2.29, 0.06, 39.29], [4.59, 0.09, 37.1], [2.29, 1.67, 37.1], [4.59, 3.3, 37.1], [2.29, 3.32, 34.91], [-0.01, 17.8, 34.94], [2.29, 0.06, 34.95], [4.59, 0.08, 32.78], [2.29, 1.65, 32.78], [4.59, 3.25, 32.73], [2.29, 3.07, 30.47], [4.59, 17.87, 30.65], [2.29, 19.32, 30.65]], "largest_force_eV_per_A": 0.031}, "notes_on_the_results": {"warnings": ["In the slab of YNiSb, the elements' potentials have shifted from the bulk's by amounts that differ by 0.28 eV, and their mean places its edges.", "The joined cell has next to no gap in r²SCAN, so the offsets depend on how the states there are filled.", "The joined cell has rearranged, moving an atom of Te in KNdTe₂ by 2.4 Å, and another search could end elsewhere.", "The crystals have begun to react or mix, and the values include that. These atoms have lost at least half of their shortest bonds to their own crystal, and are bonded to the other: 1 Te of KNdTe₂ (from K to Ni)."]}, "run_times": ["structure search with the learned potential PET-MAD and D3 (146 atoms): 188 s on 16 vCPUs (AMD EPYC).", "r²SCAN+rVV10 potentials and edges of a bulk crystal in our DFT code, 2 runs (3 to 4 atoms): 5 to 7 s each on 16 vCPUs (AMD EPYC, Intel Xeon).", "HSE06 band edges of a bulk crystal in our DFT code (4 atoms): 37 s on 16 vCPUs (AMD EPYC).", "HSE06 band edges of a bulk crystal in our DFT code (3 atoms): 7 s on 16 vCPUs (AMD EPYC).", "r²SCAN+rVV10 relaxation of a slab in our DFT code, 3 runs (56 to 146 atoms): 185 to 1,492 s each on 16 vCPUs (Intel Xeon).", "r²SCAN+rVV10 single point of a slab in our DFT code, 3 runs (56 to 146 atoms): 75 to 877 s each on 16 vCPUs (Intel Xeon)."]}